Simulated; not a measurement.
{"formula": "Ba7Ga4Ge9", "space_group": "Fmm2", "property": "Bader charges", "method": {"name": "r²SCAN, with Bader's analysis of the density", "program": "our DFT code", "known_error": "In our tests on over 100 crystals, our DFT code's and VASP's mean charges of an element differed by 0.01 e in the median, and by about 0.3 e at most, in perchlorates, where our DFT code's match a calculation with all the electrons."}, "notes": ["Sites are numbered by element in the order of the structure's list, and are given only where an element's atoms differ by 0.05 e or more.", "A Bader charge is not an oxidation state: in a salt it's usually smaller, and in an alloy it also counts how the atoms share the space.", "Our own script averages the atoms' charges, and gives any maximum of the density on a bond between two like atoms of a non-metal or metalloid to those atoms.", "Electrons between the atoms, as in an electride, count as an atom's unless the density has a maximum there."], "values": {"mean_charges_e": {"Ba": 1.22, "Ga": -0.16, "Ge": -0.88}, "charges_of_unlike_sites_e": {"Ge1": -0.73, "Ge2": -0.99, "Ge3": -0.87, "Ge4": -0.83, "Ge5": -0.92}, "mean_basin_volumes_Å3": {"Ba": 29.3, "Ga": 22.6, "Ge": 31.0}}, "structure": {"cell": {"a": 10.32, "b": 25.84, "c": 8.626}, "sites": [["Ba", "4a", 0, 0, 0], ["Ba", "8b", 0.25, 0.25, 0.0811], ["Ba", "16e", 0.2252, 0.1028, 0.3366], ["Ga", "8c", 0, 0.0621, 0.64], ["Ga", "8c", 0, 0.2015, 0.8386], ["Ge", "4a", 0, 0, 0.3963], ["Ge", "8c", 0, 0.1455, 0.0693], ["Ge", "8c", 0, 0.1562, 0.5894], ["Ge", "8c", 0, 0.203, 0.3224], ["Ge", "8d", 0.1881, 0, 0.6067]], "relaxed_in": "r²SCAN", "starting_structure": "a guess, made by putting other elements into another crystal's structure, and relaxing or resizing it with learned potentials"}, "ground_state": {"method": "r²SCAN", "program": "our DFT code", "energy_above_hull_meV_per_atom": 2, "magnetic_order": "none"}, "run_times": {"this_property": ["Our DFT code, r²SCAN single point with Bader charges (20 atoms, 160 k-points): 45 s on 16 vCPUs (AMD EPYC)."]}}